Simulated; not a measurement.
{"film": "amorphous In–Hf–Zn oxide (In:Hf:Zn = 3:1:2)", "defect": "an oxygen vacancy", "series": "Oxygen vacancies in amorphous In–Hf–Zn oxide (In:Hf:Zn = 3:1:2), from site to site", "method": "Plane-wave PAW DFT in our DFT code, at the one k-point (¼, ¼, ¼) and at the film's own fixed lattice. r²SCAN found the structures, with the middle of a smooth cutoff at 330 eV in the searches and then at 540 eV. HSE06, DD-PBE0 and HISS are single points at those structures, at 510 eV. DD-PBE0 has 1/ε∞ = 0.251 of exact exchange, by the film's calculated ε∞, and HISS is a double range-separated hybrid. An even number of electrons was relaxed without spin, and then tested for a lower magnetic state in r²SCAN, but in the hybrids only at saddles with a narrow gap. \"HSE06, relaxed\" is no single point, but has each structure converged again in HSE06. At each charge DFT relaxed starting structures about the site, and for a full shell that stayed there a learned potential proposed more. The lowest form at the site was taken, which needn't be the lowest in the cell. Where hops were searched, it then settled, step by step, into any lower minimum that it reaches with its electrons kept, either over less than 0.2 eV or, if that minimum is no hop away, by a way no higher than its lowest hop. Values are for the settled form unless they say otherwise. A vacancy lies at that O site of the perfect film which is left over when all O are matched to those by the least movement, so it can move while trapped electrons stay on some of the same metals. An ionised one often settles at another site, and its main level then includes that move. Annealing, which wasn't done, would let an ionised one find lower sites and the glass close up further about it, and so raise its levels. Where no other start held two electrons, some moved metals or an O by 1 to 3 Å to make room for them, and how fast such a form arises is unknown. A hop moves an O or H by over 1.5 Å to another site, or changes what an H is bonded to. It keeps any trapped electrons at every minimum and saddle on its way, and in r²SCAN has a barrier back of at least 0.15 eV. Its barrier is r²SCAN's highest saddle over the start, with no zero-point energy or correction for images. Where it has several, those within 0.1 eV of that one were tested too, and some lower ones, as where its prefactor is large. Its rate adds the waiting time over any of them that lengthens the wait by a quarter or more in some method. An untested one may still be the slowest. A rate is along that one way, and counts no time in any minimum but the start. A hop's end may fall further. A single hop may be undone, so these aren't the activation energies of diffusion. Climbing-image nudged elastic bands (NEBs) ran towards the likeliest neighbouring minima. A saddle was sought at each hump, and any that converged was relaxed down both sides, until saddles, or NEBs with no hump, joined the two ends, or a few rounds had run. The lowest hops found are given, with each sort of end in turn. Rates are from harmonic transition-state theory with quantum modes and no thermal expansion, times Skodje and Truhlar's tunnelling factor for a parabolic barrier. A prefactor is one saddle's rate divided by exp(−barrier/kT), so it includes the zero-point energy, which the barrier leaves out. Every method's rate has r²SCAN's prefactor, in which any other mode within 15 cm⁻¹ of zero counts as 15. The modes are the whole cell's, at the lower cutoff. Structures and charges are r²SCAN's. A metal counts as bonded to O and to H within 2.65 and 2.45 Å for In, 2.75 and 2.45 Å for Hf and 2.5 and 2.25 Å for Zn. A bond to O is broken or made if it passes that by 0.15 Å on both sides. Coordinates are in Å from the O, the vacant site, the H or the middle of two H.", "film's_making": "The film is modelled by 6 cubic and periodic cells of 145 atoms, with no surface and no hydrogen of their own. They're fully oxidised (In at +3, Hf at +4, Zn at +2), so no cation dopes them, and they have no carriers. A learned potential cooled each from a melt, at 30 K/ps from 1,900 to 700 K, at no pressure. Its cations began mixed at random, and cells so small can't show whether they would separate. 1 more of this film's cells was dropped for beginning to crystallise. r²SCAN relaxed the cells to zero pressure, though a cube keeps a shear stress, mostly of 1 to 2 GPa, and aged them: it put a vacancy (neutral, and +2) or a proton at each O, or a hydride beside each metal atom, relaxed, undid that and relaxed again, and kept forms that were over 0.04 eV lower with no O–O or metal–metal bond. A wider search can still find lower ones. A sputtered or ALD film isn't made so, and its structure may differ.", "known_errors": "A random sample of defects was repeated, across some tens of amorphous oxides of In or Sn with various other cations. At the same structures, 55 r²SCAN barriers differed in VASP by 0.04 eV (root mean square; 5% of their mean). Against the RPA at the same structures, 227 barriers differed by 14% of their mean in r²SCAN, 8% in HSE06, 7% in DD-PBE0 and 18% in HISS (root mean squares). On average r²SCAN's were 7% lower, and HISS's 7% higher. The following tests are of the same methods in amorphous In–Ga–Zn oxides, and not in this film. At 34 sites r²SCAN's search was repeated with twice the effort and another seed. Of their 50 lowest barriers, 37 stayed within 0.05 eV. The rest moved by a median of 24%, and three several-fold, mostly as the defect began in another form. At the full cutoff and with opposite finite differences, 12 hops' r²SCAN prefactors moved by 0.08 of a decade (root mean square; 20%), but the harmonic approximation itself wasn't tested. Converged again in cells eight times as large, in r²SCAN at the lower cutoff, 61 barriers moved by 0.10 eV (root mean square; 12% of their mean), and most where the defect rearranges the film widely. Nine more had saddles whose filled level lay over r²SCAN's conduction edge or within 0.3 eV of it, and at least four of those ionised. Even with their electrons kept at the defect, the nine fell by 25% on average (17% in HSE06 at those structures), and two by over 75%. ", "lab_check": "Nothing that this method gives for defects in this film has been checked against measurements. Against six measured amorphous oxides with Sn or Mg, HSE06's gaps were on average 31% too narrow, and HISS's and DD-PBE0's 12 and 15% off (root mean squares). What follows is of the same method in oxides of In, Ga and Zn alone. We found no measured barrier or rate that is known to be this defect's, so these values are unchecked. Models of films' anneals and transistors' drift that were built on like calculations have missed their tests against measurements.", "cell": {"atoms": "In30 Hf10 Zn20 O85", "side_Å": 12.29, "film's_density_g/cm³": 7.16}, "site": "cell 3, site 84 (In2Hf2), an O that was chosen at random, apart from its cell's others", "charges": [{"charge": "+2", "start": {"vacant_O_site_in_the_perfect_film": {"its_metals_(and_how_many_O_each_has)": "Hf at 2.09 Å (6 O), Hf at 2.23 Å (6 O), In at 2.27 Å (6 O), In at 2.34 Å (6 O)", "Bader_charge_e": -1.38, "electron's_potential_energy_over_the_mean_at_O_eV": -0.13}}, "search": "12 relaxations at neighbouring places, 29 NEBs and 27 saddles", "hops": [{"hop": "the vacancy moves", "saddles_on_the_way": 1, "film's_change": {"furthest_move": "O by 1.96 Å", "move_over_0.5_Å": "5 O", "bonds_broken": "1 In–O and 4 Zn–O", "bonds_made": "3 In–O, 1 Hf–O and 2 Zn–O"}, "saddle": {"its_unstable_mode_moves_most": "O", "moving_O's_metals": "In at 2.11 Å (5 O), In at 2.18 Å (7 O), Zn at 2.32 Å (5 O), Hf at 2.42 Å (6 O)", "atoms_within_3.5_Å_of_the_moving_O_xyz": "O 0.00 0.00 0.00; In -1.48 -1.17 0.93; In -0.14 1.94 -1.00; Zn 1.12 0.07 2.03; Hf -0.06 -1.31 -2.03; O 1.16 0.25 -2.30; O -1.98 -1.50 -1.36; O -0.55 -0.85 2.77; O -2.37 1.89 -0.83; O 1.18 -2.69 -1.40; O 2.00 2.49 -0.96; O -3.26 -0.20 0.69", "imaginary_wavenumber_cm⁻¹": 86}, "end": {"metals_about_the_emptied_site": "In2Zn2"}, "end_over_the_start_eV": {"r²SCAN": -0.03, "HSE06": 0.03, "DD-PBE0": 0.03, "HISS": 0.04, "HSE06, relaxed": 0.03}, "barrier_eV": {"r²SCAN": 0.48, "HSE06": 0.55, "DD-PBE0": 0.55, "HISS": 0.67, "HSE06, relaxed": 0.55}, "barrier's_range_across_methods": {"eV": 0.19, "percent_of_their_mean": 34}, "zero-point_change_eV": -0.06, "rates": {"100 °C": {"prefactor_THz": 230.0, "log10_of_the_rate_per_second": {"r²SCAN": 7.8, "HSE06": 7.0, "DD-PBE0": 7.0, "HISS": 5.3, "HSE06, relaxed": 7.0}, "range_in_decades": 2.6}, "250 °C": {"prefactor_THz": 190.0, "log10_of_the_rate_per_second": {"r²SCAN": 9.6, "HSE06": 9.0, "DD-PBE0": 9.0, "HISS": 7.8, "HSE06, relaxed": 9.0}, "range_in_decades": 1.8}, "400 °C": {"prefactor_THz": 180.0, "log10_of_the_rate_per_second": {"r²SCAN": 10.6, "HSE06": 10.2, "DD-PBE0": 10.2, "HISS": 9.2, "HSE06, relaxed": 10.2}, "range_in_decades": 1.4}}}, {"hop": "the vacancy moves", "saddles_on_the_way": 5, "film's_change": {"furthest_move": "O by 2.17 Å", "move_over_0.5_Å": "11 O, 2 Hf and 3 Zn", "bonds_broken": "7 In–O, 1 Hf–O and 6 Zn–O", "bonds_made": "6 In–O, 1 Hf–O and 6 Zn–O"}, "saddle": {"its_unstable_mode_moves_most": "O", "moving_O's_metals": "Hf at 1.92 Å (5 O), In at 2.03 Å (5 O)", "atoms_within_3.5_Å_of_the_moving_O_xyz": "O 0.00 0.00 0.00; Hf 0.04 -1.92 -0.02; In 0.85 1.77 -0.52; O -2.00 -1.74 -0.19; O 2.19 0.54 -1.63; O 2.44 1.51 0.94; O 1.67 -2.31 -1.26; O -0.20 -2.56 1.82; O -0.62 3.16 0.13; In 1.14 -0.72 -2.94; Zn 3.28 -0.01 -0.03; Hf -3.10 -0.39 -1.17; O -3.21 0.98 0.25; In 1.84 0.87 2.81", "imaginary_wavenumber_cm⁻¹": 94}, "end": {"metals_about_the_emptied_site": "In2Hf"}, "end_over_the_start_eV": {"r²SCAN": 0.09, "HSE06": -0.03, "DD-PBE0": -0.02, "HISS": -0.2, "HSE06, relaxed": -0.04}, "barrier_eV": {"r²SCAN": 0.92, "HSE06": 0.75, "DD-PBE0": 0.76, "HISS": 0.53, "HSE06, relaxed": 0.74}, "barrier's_range_across_methods": {"eV": 0.39, "percent_of_their_mean": 53}, "zero-point_change_eV": 0.1, "other_saddles_that_slow_it": [{"over_r²SCAN's_highest_eV": {"r²SCAN": -0.05, "HSE06": 0.22, "DD-PBE0": 0.21, "HISS": 0.57}, "imaginary_wavenumber_cm⁻¹": 136, "zero-point_change_eV": -0.02, "prefactor_THz": {"100 °C": 11.0, "250 °C": 11.0, "400 °C": 10.0}}, {"over_r²SCAN's_highest_eV": {"r²SCAN": -0.22, "HSE06": -0.17, "DD-PBE0": -0.17, "HISS": -0.08}, "imaginary_wavenumber_cm⁻¹": 51, "zero-point_change_eV": 0.05, "prefactor_THz": {"100 °C": 0.69, "250 °C": 0.94, "400 °C": 1.1}}, {"over_r²SCAN's_highest_eV": {"r²SCAN": -0.22, "HSE06": -0.06, "DD-PBE0": -0.06, "HISS": 0.16}, "imaginary_wavenumber_cm⁻¹": 88, "zero-point_change_eV": 0.01, "prefactor_THz": {"100 °C": 5.2, "250 °C": 5.8, "400 °C": 6.1}}], "rates": {"100 °C": {"prefactor_THz": 0.49, "log10_of_the_rate_per_second": {"r²SCAN": -0.7, "HSE06": 0.0, "DD-PBE0": -0.1, "HISS": -1.8, "HSE06, relaxed": 0.1}, "range_in_decades": 2.0}, "250 °C": {"prefactor_THz": 0.83, "log10_of_the_rate_per_second": {"r²SCAN": 3.0, "HSE06": 3.7, "DD-PBE0": 3.6, "HISS": 2.4, "HSE06, relaxed": 3.8}, "range_in_decades": 1.4}, "400 °C": {"prefactor_THz": 1.0, "log10_of_the_rate_per_second": {"r²SCAN": 5.1, "HSE06": 5.7, "DD-PBE0": 5.6, "HISS": 4.8, "HSE06, relaxed": 5.7}, "range_in_decades": 1.0}}, "notes": ["Its rates count the other saddles given too, while the barrier and the prefactor beside them are those of r²SCAN's highest alone. A height over it is from single points at both saddles, as the search left them, with spin tested only at a narrow gap. Relaxed HSE06 takes HSE06's."]}, {"hop": "the vacancy moves", "saddles_on_the_way": 6, "at_the_highest": "a rearrangement on the way", "film's_change": {"furthest_move": "O by 4.01 Å", "move_over_0.5_Å": "9 O, 4 Zn, 2 Hf and 2 In", "bonds_broken": "8 In–O, 1 Hf–O and 7 Zn–O", "bonds_made": "6 In–O, 2 Hf–O and 7 Zn–O"}, "saddle": {"its_unstable_mode_moves_most": "O", "moving_O's_metals": "In at 2.04 Å (5 O), In at 2.09 Å (6 O), Zn at 2.26 Å (5 O)", "atoms_within_3.5_Å_of_the_moving_O_xyz": "O 0.00 0.00 0.00; In 1.81 -0.89 0.34; In -1.69 0.57 1.09; Zn 0.04 -0.50 -2.21; O 1.86 0.24 -1.64; In 1.61 2.10 -0.74; O -2.37 0.93 -1.20; O -2.18 -1.58 1.24; O -0.75 0.40 2.98; O -1.37 -1.96 -2.09; O 1.39 2.64 1.28; Zn 0.93 1.56 2.78; O -1.65 2.82 0.73; O 0.24 2.58 -2.16; Hf -2.11 -2.75 -0.38; O 1.67 -2.59 1.65", "imaginary_wavenumber_cm⁻¹": 72}, "end": {"metals_about_the_emptied_site": "In3Zn"}, "end_over_the_start_eV": {"r²SCAN": 0.24, "HSE06": 0.04, "DD-PBE0": 0.05, "HISS": -0.16}, "barrier_eV": {"r²SCAN": 0.97, "HSE06": 0.73, "DD-PBE0": 0.74, "HISS": 0.5, "HSE06, relaxed": 0.73}, "barrier's_range_across_methods": {"eV": 0.47, "percent_of_their_mean": 64}, "zero-point_change_eV": 0.09, "other_saddles_that_slow_it": [{"over_r²SCAN's_highest_eV": {"r²SCAN": -0.1, "HSE06": 0.24, "DD-PBE0": 0.23, "HISS": 0.6}, "imaginary_wavenumber_cm⁻¹": 136, "zero-point_change_eV": -0.02, "prefactor_THz": {"100 °C": 11.0, "250 °C": 11.0, "400 °C": 10.0}}, {"over_r²SCAN's_highest_eV": {"r²SCAN": -0.25, "HSE06": -0.1, "DD-PBE0": -0.1, "HISS": 0.05}, "imaginary_wavenumber_cm⁻¹": 65, "zero-point_change_eV": 0.03, "prefactor_THz": {"100 °C": 5.3, "250 °C": 6.6, "400 °C": 7.3}}, {"over_r²SCAN's_highest_eV": {"r²SCAN": -0.27, "HSE06": -0.15, "DD-PBE0": -0.15, "HISS": -0.05}, "imaginary_wavenumber_cm⁻¹": 51, "zero-point_change_eV": 0.05, "prefactor_THz": {"100 °C": 0.69, "250 °C": 0.94, "400 °C": 1.1}}, {"over_r²SCAN's_highest_eV": {"r²SCAN": -0.27, "HSE06": -0.04, "DD-PBE0": -0.04, "HISS": 0.19}, "imaginary_wavenumber_cm⁻¹": 88, "zero-point_change_eV": 0.01, "prefactor_THz": {"100 °C": 5.2, "250 °C": 5.8, "400 °C": 6.1}}], "rates": {"100 °C": {"prefactor_THz": 0.42, "log10_of_the_rate_per_second": {"r²SCAN": -1.5, "HSE06": 0.0, "DD-PBE0": -0.1, "HISS": -1.9, "HSE06, relaxed": 0.0}, "range_in_decades": 1.8}, "250 °C": {"prefactor_THz": 0.67, "log10_of_the_rate_per_second": {"r²SCAN": 2.5, "HSE06": 3.7, "DD-PBE0": 3.6, "HISS": 2.4, "HSE06, relaxed": 3.7}, "range_in_decades": 1.3}, "400 °C": {"prefactor_THz": 0.82, "log10_of_the_rate_per_second": {"r²SCAN": 4.6, "HSE06": 5.7, "DD-PBE0": 5.6, "HISS": 4.7, "HSE06, relaxed": 5.7}, "range_in_decades": 1.1}}, "notes": ["At the end, relaxing in HSE06 led to another structure, with a move of 1.2 Å, so that has no value.", "Its rates count the other saddles given too, while the barrier and the prefactor beside them are those of r²SCAN's highest alone. A height over it is from single points at both saddles, as the search left them, with spin tested only at a narrow gap. Relaxed HSE06 takes HSE06's."]}]}, {"charge": "0", "start": {"vacant_O_site_in_the_perfect_film": {"its_metals_(and_how_many_O_each_has)": "Hf at 2.09 Å (6 O), Hf at 2.23 Å (6 O), In at 2.27 Å (6 O), In at 2.34 Å (6 O)", "Bader_charge_e": -1.38, "electron's_potential_energy_over_the_mean_at_O_eV": -0.13}, "trapped_electrons": {"of_the_highest_filled_level": "In with 4 O has 32% (and gains 0.93 e), In with 5 O has 8% (and gains 0.20 e)", "closest_of_those_metals": "In–In at 2.99 Å, against 3.49 in the perfect film"}}, "search": "13 relaxations at neighbouring places, 17 NEBs and 22 saddles", "ionising": "It can give electrons to the conduction band. In r²SCAN the lowest such way found has its top 0.32 eV over the start. That is only an upper bound, and has no rate, since the band lies well over its true edge at this k-point. That way is lower than any hop that was found at this charge, so in r²SCAN it would probably ionise first.", "hops": [{"hop": "the O about it rearrange, while its electrons stay on the same metal", "saddles_on_the_way": 2, "at_the_highest": "a rearrangement on the way", "film's_change": {"furthest_move": "O by 1.52 Å", "move_over_0.5_Å": "2 O and 1 In", "bonds_broken": "1 In–O and 1 Hf–O", "bonds_made": "2 In–O"}, "saddle": {"its_unstable_mode_moves_most": "O", "moving_O's_metals": "Zn at 1.88 Å (4 O), Hf at 1.90 Å (6 O)", "atoms_within_3.5_Å_of_the_moving_O_xyz": "O 0.00 0.00 0.00; Zn 0.94 1.03 -1.26; Hf -1.16 -1.16 0.95; O -0.55 1.55 -2.37; O -2.91 -0.13 -0.13; Hf -2.24 1.37 -1.29; O -1.38 0.04 2.59; O -1.62 2.47 0.26; In 2.56 0.60 1.44; O 0.08 -2.45 1.85; O 2.49 1.84 -0.35; O 1.22 2.08 2.05; O 2.27 -0.06 -2.25; In 0.25 -2.51 -1.98; O -1.58 -2.83 -0.30; In -0.90 2.14 2.42", "imaginary_wavenumber_cm⁻¹": 114}, "end": {"trapped_electrons": {"of_the_highest_filled_level": "In with 4 O has 28% (and gains 0.86 e)"}, "metals_about_the_emptied_site": "InHf2Zn"}, "end_over_the_start_eV": {"r²SCAN": 0.22, "HSE06": 0.36, "DD-PBE0": 0.38, "HISS": 0.65}, "barrier_eV": {"HISS": 0.8}, "barrier's_range_across_methods": {"eV": 0.36, "percent_of_their_mean": 61}, "zero-point_change_eV": -0.06, "rates": {"100 °C": {"prefactor_THz": 59.0, "log10_of_the_rate_per_second": {"HSE06": 6.4, "DD-PBE0": 6.2, "HISS": 3.0}, "range_in_decades": 3.4}, "250 °C": {"prefactor_THz": 48.0, "log10_of_the_rate_per_second": {"HSE06": 8.4, "DD-PBE0": 8.3, "HISS": 6.0}, "range_in_decades": 2.5}, "400 °C": {"prefactor_THz": 44.0, "log10_of_the_rate_per_second": {"HSE06": 9.6, "DD-PBE0": 9.4, "HISS": 7.7}, "range_in_decades": 1.9}}, "notes": ["At the saddle, in r²SCAN, the highest filled level lies over the conduction edge or within 0.3 eV of it, so in a larger cell the band may take its electrons.", "At the saddle, relaxing in HSE06 led to another structure, with a move of 0.9 Å, so that has no value.", "At the end, in r²SCAN, the highest filled level lies over the conduction edge or within 0.3 eV of it, so in a larger cell the band may take its electrons.", "At the end, relaxing in HSE06 led to another structure, with a move of 0.9 Å, so that has no value."]}]}], "note_on_the_runs": "A run of rough relaxations has up to four, with the time of all and the steps of the longest.", "run_times": ["rough r²SCAN relaxations of a search, in our DFT code, 7 runs (144 atoms): 83 to 826 s each on 4 vCPUs (AMD EPYC, Intel Xeon).", "rough r²SCAN bands, with their saddles and descents, in our DFT code, 46 runs (144 atoms): 147 to 3,830 s each on 4 vCPUs (AMD EPYC, Intel Xeon).", "r²SCAN saddle search and single point, in our DFT code, 5 runs (144 atoms): 256 to 824 s each on 8 vCPUs (AMD EPYC, Intel Xeon).", "single points in HSE06, DD-PBE0, HISS, with the search for lower states, in our DFT code, 8 runs (144 atoms): 44 to 117 s each on one H100.", "HSE06 saddle search and single point, in our DFT code, 4 runs (144 atoms): 30 to 50 s each on one H100.", "r²SCAN relaxation and single point, in our DFT code, 4 runs (144 atoms): 220 to 815 s each on 8 vCPUs (AMD EPYC, Intel Xeon).", "HSE06 relaxation and single point, in our DFT code, 4 runs (144 atoms): 29 to 37 s each on one H100.", "the whole cell's rough r²SCAN force constants, by finite differences, in our DFT code, 11 runs (144 atoms): 136 to 217 s each on one H100.", "single points in r²SCAN, HSE06, DD-PBE0, HISS, with the search for lower states, in our DFT code, 7 runs (144 atoms): 44 to 88 s each on one H100."]}